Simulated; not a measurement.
{"formula": "La2Si3", "space_group": "P-1", "property": "orbital make-up of the electronic states", "method": {"name": "r²SCAN, with Löwdin's projections of the states", "program": "our DFT code", "known_error": "In our tests on 61 crystals, our DFT code and VASP agreed within 0.05 eV on a centre and 1 point on a share nine times in ten, but another choice of orbitals often changes a share by 10 to 60% of itself, and typically moves a centre by 0.1 eV, or by 0.3 for an early metal's d and 0.7 for a metal's p."}, "notes": ["Our DFT code projects the states on free atoms' orbitals, made orthogonal by Löwdin's method, and our own script averages over energy, so counts and shares are approximate.", "A shell's centre is the mean energy of the middle 80% of its filled states, over all its element's atoms, and its marks are the means around their 10% and 90% points. Its count includes its share of the bonds, so a formally empty shell has one too.", "Energies are from the Fermi level, and states are counted down to −12 eV, or −17 for La 5d and Si 3p. A shell may have gaps between its marks, so its centre is a mean and needn't be a level. Weight in a distant band can pull a mark far out, and the centre too.", "Densities of states are of both spins, and are converged to about 5%, except beside narrow peaks and in dips. Those at the Fermi level are averaged over about 0.1 eV, so beside a steep edge they take in its tail.", "The rest of the states lies in shells that aren't named, such as most elements' outer s, or in no orbital, as between the atoms. Most metals' empty p shells aren't projected on, so their neighbours' counts and shares take in part of that weight.", "The d shell of La is wide enough to take in part of the neighbours' states, so its weight in the filled states and at the Fermi level can be too high.", "The f shell of La is empty in the free atom, so its count is mixed in from other states, and its weight in the filled states and at the Fermi level depends much on the projection."], "caution": "The crystal's structure or ground state is in some doubt; see the notes after the results.", "values": {"filled_shells": {"La 5d": {"electrons_per_atom": 2.2, "centre_eV": -2.31, "lower_mark_eV": -7.0, "upper_mark_eV": -0.4}, "La 4f": {"electrons_per_atom": 0.2, "centre_eV": -1.55, "lower_mark_eV": -4.9, "upper_mark_eV": -0.3}, "Si 3p": {"electrons_per_atom": 2.8, "centre_eV": -2.68, "lower_mark_eV": -7.1, "upper_mark_eV": -0.8}}, "states_at_the_fermi_level_per_eV_per_atom": 0.46, "mean_states_per_eV_per_atom_in_ranges_from_the_fermi_level": {"−1.5 to 0 eV": 0.6, "−0.3 to 0 eV": 0.4, "0 to 0.3 eV": 0.47, "0 to 1.5 eV": 0.57}, "shares_at_the_fermi_level_percent": {"La 5d": 57, "Si 3p": 29, "La 4f": 6, "the rest": 8}, "states_at_the_fermi_level_per_eV_per_atom_of_its_element": {"La 5d": 0.65, "La 4f": 0.073, "Si 3p": 0.22}}, "structure": {"cell": {"a": 6.011, "b": 8.421, "c": 10.418, "alpha": 109.15, "beta": 96.92, "gamma": 99.17}, "sites": [["La", "2i", 0.0441, 0.2467, 0.4547], ["La", "2i", 0.1423, 0.2433, 0.8698], ["La", "2i", 0.3136, 0.5467, 0.2431], ["La", "2i", 0.4236, 0.0725, 0.1673], ["Si", "2i", 0.0727, 0.8196, 0.8701], ["Si", "2i", 0.1996, 0.5623, 0.7281], ["Si", "2i", 0.2471, 0.9171, 0.3773], ["Si", "2i", 0.3232, 0.6709, 0.9771], ["Si", "2i", 0.3564, 0.085, 0.6216], ["Si", "2i", 0.4279, 0.6211, 0.5628]], "relaxed_in": "r²SCAN", "starting_structure": "a guess, made by putting other elements into another crystal's structure, and relaxing or resizing it with learned potentials"}, "ground_state": {"method": "r²SCAN", "program": "our DFT code", "energy_above_hull_meV_per_atom": 58, "magnetic_order": "none"}, "notes_on_the_results": {"notes": ["Within 1.5 eV of the Fermi level the density of states, per eV and atom and averaged over about 0.1 eV, is highest (1.01) at the upper end of that range. Within 1.5 eV of the Fermi level it is lowest (0.33) at +0.40 eV.", "The remaining notes are on the crystal's structure and ground state.", "Another structure of this formula, one built by analogy with a form of Tb₂Si₃, in space group Cmcm, lies 38 meV per atom below the crystal."]}, "run_times": {"this_property": ["Our DFT code, r²SCAN single point with density of states (20 atoms, 120 k-points, 693-point k-mesh for the density of states): 4.9 min on 16 vCPUs (Intel Xeon)."]}}